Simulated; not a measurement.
{"formula": "Fr3OsH7", "space_group": "Fmm2", "property": "effective masses", "method": {"name": "r²SCAN without spin–orbit coupling or phonons, as the bare bands' conductivity masses, averaged over each edge's carriers at 300 K", "program": "The DFT code and BoltzTraP2 26.3.1"}, "notes": ["A carrier's mass is the harmonic mean over directions.", "The distance to the next band is the least at one k-point, among the states within 0.1 eV of the edge.", "Spin–orbit coupling on its heavy atoms can change the masses markedly.", "Spin–orbit coupling splits a degenerate valence top, and can make the holes' density-of-states mass lighter.", "The remaining notes are on the crystal's structure and ground state.", "Nearly all the compounds of Fr from which the hull is built are copies of like elements' compounds, so a missing competing phase is likelier than usual.", "The gap in r²SCAN is typically 20 to 30% too narrow, by our tests."], "caution": "Some of these results are doubtful; see the notes after them.", "structure": {"cell": {"a": 9.196, "b": 9.986, "c": 9.042}, "sites": [["Fr", "4a", 0, 0, 0], ["Fr", "8b", 0.25, 0.25, 0.2411], ["Os", "4a", 0, 0, 0.4863], ["H", "4a", 0, 0, 0.6732], ["H", "8c", 0, 0.1738, 0.4867], ["H", "8d", 0.1041, 0, 0.3356], ["H", "8d", 0.1752, 0, 0.5397]], "relaxed_in": "r²SCAN", "starting_structure": "a guess, made by putting other elements into another crystal's structure, with its cell estimated from like compounds, by learned potentials and a fit to DFT's volumes"}, "values": {"electron_mass_mₑ": 0.38, "electron_masses_by_direction_mₑ": {"along b": 0.19, "along c": 0.77, "along a": 0.78}, "electron_density_of_states_mass_mₑ": 0.45, "effective_density_of_conduction_states_at_300_K_per_cm3": 7.7e+18, "conduction_bottom_at": "Γ", "distance_to_the_next_conduction_band_eV": 0.36, "hole_mass_mₑ": 9.6, "hole_masses_by_direction_mₑ": {"along b": 7.6, "along a": 11, "along c": 12}, "hole_density_of_states_mass_mₑ": 12, "effective_density_of_valence_states_at_300_K_per_cm3": 1.1e+21, "valence_top_at": "Γ", "distance_to_the_next_valence_band_eV": 0.0}, "ground_state": {"method": "r²SCAN", "program": "dft", "energy_above_hull_meV_per_atom": 0, "magnetic_order": "none"}, "notes_on_the_results": {"notes": ["Two bands meet at the valence top, to within 5 meV."], "on_the_method": {"known_error": "We have no test on bands as narrow as its holes', whose masses depend strongly on the functional, and whose real carriers often hop as small polarons."}}, "run_times": {"this_property": ["r²SCAN single point with band energies, 2 runs (11 atoms, 4×4×4 k-mesh): 10 s (bands at 1 k-point) and 37 s (bands at 48 k-points) on 4 vCPUs (Intel Xeon).", "r²SCAN single point with band energies, 5 runs (11 atoms, 4×4×4 k-mesh): from 13 s (bands at 320 k-points) to 30 s (bands at 259 k-points) on 16 vCPUs, summing to 92 s.", "BoltzTraP2, band interpolation and Boltzmann transport (11 atoms, 4 bands, 754 irreducible k-points): 20 s on 4 vCPUs (Intel Xeon).", "Together these used 29 vCPU-minutes."]}}